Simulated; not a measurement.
{"formula": "Fr2Te", "space_group": "Fm-3m", "property": "orbital make-up of the electronic states", "method": {"name": "r²SCAN+rVV10, with Löwdin's projections of the states", "program": "our DFT code", "known_error": "In our tests on 61 crystals, our DFT code and VASP agreed within 0.05 eV on a centre and 1 point on a share nine times in ten, but another choice of orbitals often changes a share by 10 to 60% of itself, and typically moves a centre by 0.1 eV, or by 0.3 for an early metal's d and 0.7 for a metal's p."}, "notes": ["Our DFT code projects the states on free atoms' orbitals, made orthogonal by Löwdin's method, and our own script averages over energy, so counts and shares are approximate.", "A shell's centre is the mean energy of the middle 80% of its filled states, over all its element's atoms, and its marks are the means around their 10% and 90% points. Its count includes its share of the bonds, so a formally empty shell has one too.", "Energies are from the valence-band top, and states are counted down to −17 eV. A shell may have gaps between its marks, so its centre is a mean and needn't be a level. Weight in a distant band can pull a mark far out, and the centre too.", "The shares of the highest filled and the lowest empty state are means over any states that are degenerate with them. Those within 0.3 eV can differ, since a flatter band nearby can outweigh that state.", "These states are calculated without spin–orbit coupling, which would split Te 5p.", "The remaining notes are on the crystal's structure and ground state.", "Nearly all the compounds of Fr from which the hull is built are copies of like elements' compounds, so a missing competing phase is likelier than usual.", "The gap in r²SCAN+rVV10 is typically 20 to 30% too narrow, by our tests."], "caution": "Some of these results are doubtful; see the notes after them.", "values": {"filled_shells": {"Te 5s": {"electrons_per_atom": 1.9, "centre_eV": -8.99, "lower_mark_eV": -9.3, "upper_mark_eV": -7.3}, "Te 5p": {"electrons_per_atom": 5.3, "centre_eV": -0.34, "lower_mark_eV": -0.7, "upper_mark_eV": -0.1}}, "shares_within_0.3_eV_of_the_valence_band_top_percent": {"Te 5p": 92, "the rest": 8}, "shares_within_0.3_eV_of_the_conduction_band_bottom_percent": {"Te 5s": 14, "Te 5p": 4, "the rest": 81}, "shares_of_the_highest_filled_state_percent": {"Te 5p": 94, "the rest": 6}, "shares_of_the_lowest_empty_state_percent": {"Te 5s": 16, "the rest": 84}}, "structure": {"cell": {"a": 9}, "sites": [["Fr", "8c", 0.25, 0.25, 0.25], ["Te", "4a", 0, 0, 0]], "relaxed_in": "r²SCAN+rVV10", "starting_structure": "a guess, made by putting other elements into another crystal's structure, with its cell estimated from like compounds, by learned potentials and a fit to DFT's volumes"}, "ground_state": {"method": "r²SCAN+rVV10", "program": "our DFT code", "energy_above_hull_meV_per_atom": 24, "magnetic_order": "none"}, "notes_on_the_results": {"notes": ["The rest of the states lies in shells that aren't named, such as most elements' outer s, or in no orbital, as between the atoms. At the conduction-band bottom it is so large that the named shells are a poor description. Most metals' empty p shells aren't projected on, so their neighbours' counts and shares take in part of that weight.", "The remaining notes are on the crystal's structure and ground state.", "The crystal lies 24 meV per atom above another structure of this formula, one built by analogy with a form of Cs₂Se, in space group Pnma."]}, "run_times": {"this_property": ["Our DFT code, r²SCAN+rVV10 single point with density of states (3 atoms, 5×5×5 k-mesh, 11×11×11 k-mesh for the density of states): 31 s on 4 vCPUs (Intel Xeon)."]}}